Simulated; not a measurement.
{"series": "Grain boundaries in TiC (rock salt): the misorientation of the (111) twin, on other planes through [1-10]", "what_changes": "the plane's inclination to (111)", "about": "These values are gathered from the members' own records, and the series may have further members that aren't given here. A pair of members is compared in the methods that have both. The methods disagree on it if two put it in opposite orders, each by more than any stated margin, and it's otherwise too close to tell if one is within that margin. Signs are counted likewise. A percentage is null where the mean size is within the margin. Agreement between methods doesn't show that they're right.", "quantities": [{"quantity": "the boundary's energy, in J/m²", "methods_and_checks": [{"for": ["0°, Σ3 (111)[1-10] symmetric tilt boundary", "35.3°, Σ3 (110)/(114)[1-10] asymmetric tilt boundary", "70.5°, Σ3 (11-1)/(-1-15)[1-10] asymmetric tilt boundary", "90°, Σ3 (112)[1-10] symmetric tilt boundary"], "about": "DFT at 0 K in the DFT code, on the lowest form that a search with potentials found, but for any that was set aside. r²SCAN relaxed it, and PBEsol and RPBE are single points, scaled to their own bulk volumes. The boundary has the crystal's own composition. The parted faces keep the boundary's repeat, or a small multiple of it, with no larger reconstruction, and may keep part of the boundary. A larger repeat or a further search may find a weaker cut. Our energies of conducting compounds' boundaries have no lab check, as we found no usable measurement."}, {"for": ["43.3°, Σ3 (55-1)/(117)[1-10] asymmetric tilt boundary", "54.7°, Σ3 (22-1)/(001)[1-10] asymmetric tilt boundary"], "about": "DFT at 0 K in the DFT code, on the lowest form that a search with potentials found, but for any that was set aside. r²SCAN relaxed it, and PBEsol and RPBE are single points, scaled to their own bulk volumes. The boundary has the crystal's own composition. The parted faces keep the boundary's repeat, with no larger reconstruction, and may keep part of the boundary. A larger repeat or a further search may find a weaker cut. Our energies of conducting compounds' boundaries have no lab check, as we found no usable measurement."}], "members": [{"member": "0°, Σ3 (111)[1-10] symmetric tilt boundary", "r²SCAN": 1.015, "PBEsol": 0.905, "RPBE": 0.884}, {"member": "35.3°, Σ3 (110)/(114)[1-10] asymmetric tilt boundary", "note": "The grains are distorted even in their middles (an atom's neighbours lie up to 0.18 Å from their places), so the two boundaries interact. ", "r²SCAN": 1.923, "PBEsol": 1.778, "RPBE": 1.586}, {"member": "43.3°, Σ3 (55-1)/(117)[1-10] asymmetric tilt boundary", "r²SCAN": 2.083, "PBEsol": 1.987, "RPBE": 1.736}, {"member": "54.7°, Σ3 (22-1)/(001)[1-10] asymmetric tilt boundary", "note": "On average its cut runs about 3 Å to one side of the boundary's plane, so one face may keep most or all of the boundary.", "r²SCAN": 2.372, "PBEsol": 2.207, "RPBE": 1.965}, {"member": "70.5°, Σ3 (11-1)/(-1-15)[1-10] asymmetric tilt boundary", "r²SCAN": 2.398, "PBEsol": 2.214, "RPBE": 1.99}, {"member": "90°, Σ3 (112)[1-10] symmetric tilt boundary", "r²SCAN": 2.003, "PBEsol": 1.749, "RPBE": 1.645}], "agreement": {"margin": 0.02, "all methods": {"on_each_member's_sign": {"agree": 6, "disagree": 0}, "on_each_pair's_order": {"agree": 13, "disagree": 1, "too_close_to_tell": 1}}, "PBEsol against r²SCAN": {"on_each_member's_sign": {"agree": 6, "disagree": 0}, "on_each_pair's_order": {"agree": 13, "disagree": 1, "too_close_to_tell": 1}, "mean_difference": -0.159, "mean_absolute_difference_as_percent_of_the_mean_size": 8.1, "mean_absolute_difference_in_changes_between_members_as_percent_of_their_mean_size": 12.4}, "RPBE against r²SCAN": {"on_each_member's_sign": {"agree": 6, "disagree": 0}, "on_each_pair's_order": {"agree": 15, "disagree": 0}, "mean_difference": -0.331, "mean_absolute_difference_as_percent_of_the_mean_size": 16.9, "mean_absolute_difference_in_changes_between_members_as_percent_of_their_mean_size": 19.3}}}, {"quantity": "the work of separation, in J/m²", "methods_and_checks": [{"for": ["0°, Σ3 (111)[1-10] symmetric tilt boundary", "35.3°, Σ3 (110)/(114)[1-10] asymmetric tilt boundary", "70.5°, Σ3 (11-1)/(-1-15)[1-10] asymmetric tilt boundary", "90°, Σ3 (112)[1-10] symmetric tilt boundary"], "about": "DFT at 0 K in the DFT code, on the lowest form that a search with potentials found, but for any that was set aside. r²SCAN relaxed it, and PBEsol and RPBE are single points, scaled to their own bulk volumes. The boundary has the crystal's own composition. The parted faces keep the boundary's repeat, or a small multiple of it, with no larger reconstruction, and may keep part of the boundary. A larger repeat or a further search may find a weaker cut. Our energies of conducting compounds' boundaries have no lab check, as we found no usable measurement."}, {"for": ["43.3°, Σ3 (55-1)/(117)[1-10] asymmetric tilt boundary", "54.7°, Σ3 (22-1)/(001)[1-10] asymmetric tilt boundary"], "about": "DFT at 0 K in the DFT code, on the lowest form that a search with potentials found, but for any that was set aside. r²SCAN relaxed it, and PBEsol and RPBE are single points, scaled to their own bulk volumes. The boundary has the crystal's own composition. The parted faces keep the boundary's repeat, with no larger reconstruction, and may keep part of the boundary. A larger repeat or a further search may find a weaker cut. Our energies of conducting compounds' boundaries have no lab check, as we found no usable measurement."}], "members": [{"member": "0°, Σ3 (111)[1-10] symmetric tilt boundary", "r²SCAN": 6.74, "PBEsol": 7.24, "RPBE": 5.72}, {"member": "35.3°, Σ3 (110)/(114)[1-10] asymmetric tilt boundary", "note": "The grains are distorted even in their middles (an atom's neighbours lie up to 0.18 Å from their places), so the two boundaries interact. ", "r²SCAN": 4.52, "PBEsol": 4.89, "RPBE": 3.76}, {"member": "43.3°, Σ3 (55-1)/(117)[1-10] asymmetric tilt boundary", "r²SCAN": 3.69, "PBEsol": 4.07, "RPBE": 3.02}, {"member": "54.7°, Σ3 (22-1)/(001)[1-10] asymmetric tilt boundary", "note": "On average its cut runs about 3 Å to one side of the boundary's plane, so one face may keep most or all of the boundary.", "r²SCAN": 3.4, "PBEsol": 3.56, "RPBE": 2.73}, {"member": "70.5°, Σ3 (11-1)/(-1-15)[1-10] asymmetric tilt boundary", "r²SCAN": 3.86, "PBEsol": 4.28, "RPBE": 3.15}, {"member": "90°, Σ3 (112)[1-10] symmetric tilt boundary", "r²SCAN": 4.08, "PBEsol": 4.54, "RPBE": 3.31}], "agreement": {"margin": 0.04, "all methods": {"on_each_member's_sign": {"agree": 6, "disagree": 0}, "on_each_pair's_order": {"agree": 15, "disagree": 0}}, "PBEsol against r²SCAN": {"on_each_member's_sign": {"agree": 6, "disagree": 0}, "on_each_pair's_order": {"agree": 15, "disagree": 0}, "mean_difference": 0.382, "mean_absolute_difference_as_percent_of_the_mean_size": 8.7, "mean_absolute_difference_in_changes_between_members_as_percent_of_their_mean_size": 10.4}, "RPBE against r²SCAN": {"on_each_member's_sign": {"agree": 6, "disagree": 0}, "on_each_pair's_order": {"agree": 15, "disagree": 0}, "mean_difference": -0.767, "mean_absolute_difference_as_percent_of_the_mean_size": 17.5, "mean_absolute_difference_in_changes_between_members_as_percent_of_their_mean_size": 10.8}}}, {"quantity": "the excess volume, in Å³/Å²", "methods_and_checks": [{"for": ["0°, Σ3 (111)[1-10] symmetric tilt boundary", "35.3°, Σ3 (110)/(114)[1-10] asymmetric tilt boundary", "70.5°, Σ3 (11-1)/(-1-15)[1-10] asymmetric tilt boundary", "90°, Σ3 (112)[1-10] symmetric tilt boundary"], "about": "DFT at 0 K in the DFT code, on the lowest form that a search with potentials found, but for any that was set aside. r²SCAN relaxed it, and PBEsol and RPBE are single points, scaled to their own bulk volumes. The boundary has the crystal's own composition. The parted faces keep the boundary's repeat, or a small multiple of it, with no larger reconstruction, and may keep part of the boundary. A larger repeat or a further search may find a weaker cut. Our energies of conducting compounds' boundaries have no lab check, as we found no usable measurement."}, {"for": ["43.3°, Σ3 (55-1)/(117)[1-10] asymmetric tilt boundary", "54.7°, Σ3 (22-1)/(001)[1-10] asymmetric tilt boundary"], "about": "DFT at 0 K in the DFT code, on the lowest form that a search with potentials found, but for any that was set aside. r²SCAN relaxed it, and PBEsol and RPBE are single points, scaled to their own bulk volumes. The boundary has the crystal's own composition. The parted faces keep the boundary's repeat, with no larger reconstruction, and may keep part of the boundary. A larger repeat or a further search may find a weaker cut. Our energies of conducting compounds' boundaries have no lab check, as we found no usable measurement."}], "members": [{"member": "0°, Σ3 (111)[1-10] symmetric tilt boundary", "r²SCAN": -0.02}, {"member": "35.3°, Σ3 (110)/(114)[1-10] asymmetric tilt boundary", "note": "The grains are distorted even in their middles (an atom's neighbours lie up to 0.18 Å from their places), so the two boundaries interact. ", "r²SCAN": 0.24}, {"member": "43.3°, Σ3 (55-1)/(117)[1-10] asymmetric tilt boundary", "r²SCAN": 0.25}, {"member": "54.7°, Σ3 (22-1)/(001)[1-10] asymmetric tilt boundary", "note": "On average its cut runs about 3 Å to one side of the boundary's plane, so one face may keep most or all of the boundary.", "r²SCAN": 0.29}, {"member": "70.5°, Σ3 (11-1)/(-1-15)[1-10] asymmetric tilt boundary", "r²SCAN": 0.23}, {"member": "90°, Σ3 (112)[1-10] symmetric tilt boundary", "r²SCAN": -0.01}]}]}